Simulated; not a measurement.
{"formula": "YMg5Pt", "space_group": "Cmcm", "property": "plasma frequency and Fermi velocity", "method": {"name": "r²SCAN", "program": "The DFT code and BoltzTraP2 26.3.1", "known_error": "In our tests on 28 metals, its plasma frequencies missed the measured ones by 13% in the median and were mostly too high, most of all in the magnets Fe and FeSn, at 1.7 and 2.6 times the measured."}, "notes": ["BoltzTraP2 interpolated the bands from 2316 irreducible k-points. The sums over the Fermi surface are at 300 K, without spin–orbit coupling. The plasma frequency is Drude's, unscreened. All electrons are taken to have one mean free path λ, which isn't calculated. Correlations that make electrons heavier are left out."], "structure": {"cell": {"a": 4.418, "b": 10.046, "c": 13.84}, "sites": [["Y", "4c", 0, 0.1125, 0.25], ["Mg", "4a", 0, 0, 0], ["Mg", "8f", 0, 0.2954, 0.5749], ["Mg", "8f", 0, 0.4024, 0.1415], ["Pt", "4c", 0, 0.8216, 0.25]], "relaxed_in": "r²SCAN", "starting_structure": "a guess, made by putting other elements into another crystal's structure, and relaxing or resizing it with learned potentials"}, "values": {"plasma_frequency_eV": 4.22, "rms_fermi_velocity_1e5_m_per_s": 6.14, "resistivity_times_mean_free_path_1e-16_ohm_m2": 18.2, "lowest_plasma_frequency_eV": 3.14, "highest_plasma_frequency_eV": 5.47, "resistivity_times_mean_free_path_along_best_axis_1e-16_ohm_m2": 11.3, "resistivity_times_mean_free_path_along_worst_axis_1e-16_ohm_m2": 30.0}, "ground_state": {"method": "r²SCAN", "program": "dft", "energy_above_hull_meV_per_atom": 3, "magnetic_order": "none"}, "notes_on_the_results": {"notes": ["The plasma frequency is 5.47 eV along a, 3.69 along c and 3.14 along b, with a root mean square of 4.22. On their own k-mesh, these sums have 0.40 states per eV and atom at the Fermi level.", "The resistivity times λ is 11.3 × 10⁻¹⁶ Ω m² along a, 23.0 along c and 30.0 along b, with a harmonic mean of 18.2."]}, "run_times": {"this_property": ["r²SCAN single point with band energies, 10 runs (14 atoms, 160 k-points): from 10 s (bands at 60 k-points) to 40 s (bands at 1,158 k-points) on 16 vCPUs (AMD EPYC), summing to 4.2 min.", "BoltzTraP2, band interpolation and Boltzmann transport, 5 runs (14 atoms, 10 bands): from 4 s (60 irreducible k-points) to 34 s (2,316 irreducible k-points) on 4 vCPUs (AMD EPYC), summing to 56 s.", "Together these used 71 vCPU-minutes."]}}